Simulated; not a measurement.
{"material": "Fm-3m LaTe(100) on P-4m2 InGaP₂(001) [zincblende (100)]", "family": "metals on semiconductors and insulators", "design": {"substrate": "InGaP2", "film": "LaTe", "fit": 1}, "method": "One abrupt interface between two stoichiometric slabs in vacuum, at 0 K, with the film strained to the substrate. Indices are on the axes of each space group's standard setting. Each crystal was relaxed beforehand in r²SCAN+rVV10 in VASP. The learned potential PET-MAD ranked its faces and endings, and with D3 chose the arrangement, and but for magnetic metals and some other magnets set the film's thinning and inner displacements and each slab's far face, which DFT holds as they are. r²SCAN+rVV10 in our DFT code (PAW, 480 eV, dipole correction) relaxed up to 6 Å on each side of the interface, and the same atoms of each slab alone, for up to three pairs of endings. The values are those of the pair with the highest work of separation less the cost of its two cuts, which is the potential's less what the bare slabs gain in DFT. Band edges are those of the unstrained bulk crystals in HSE06, plus any spin–orbit shift from r²SCAN in VASP, lined up by the atoms' potentials in each slab's middle, and followed to the interface along any field there.", "check_against_measurements": {"summary": "The barriers were compared with published measurements on 249 pairs, whatever face was measured and with a pair's two barriers related by its measured gap, and were 0.45 eV off for electrons and 0.53 for holes (root mean square), with the largest misses on wide gaps. Their differences between two substrates under one metal beat predicting none, though for electrons only narrowly without the gaps of over 5 eV, but those between two metals on one substrate didn't: they were 0.44 eV off against 0.38, though 70% of those measured at 0.2 eV or more had the right sign. The works were compared with those of 62 pairs, mostly from liquid drops on ceramics or glass and then raised by 28% (the median by which the solid metals' calculated surface energies exceed their liquids' measured surface tensions), and were 0.76 J/m² too high on average, most of all on nitrides, SiC and diamond, and their differences were worse than predicting none (1.04 against 0.54 J/m²). The dipole is unchecked. Where two metals' barriers were calculated to differ by 0.65 eV or more, the measured difference was typically a third of that, so a ranking of metals is the calculation's, and may not hold in real contacts. The 25 electron barriers that were calculated at 0.6 eV or less, with 1.5 eV or more for holes, were 0.5 eV too low on average. About a fifth of the library was added after this comparison: most of its magnets, ordered alloys and semimetals, every crystal of over 24 atoms, and those with Pr, Nd or a noble gas. Eleven electron barriers with those metals, seven of them Cr's, were then 0.77 eV off, or 0.43 without Cr on BN, which was 2.2 eV too low. Three more were stopped unfinished.", "properties": {"electron barrier": {"bar": "missed, with an error in a change of substrate of 0.63 eV, against a bar of 0.40 and 1.31 for predicting no change", "least_change_taken_as_resolved": "0.65 eV"}, "hole barrier": {"bar": "missed, with an error in a change of substrate of 0.80 eV, against a bar of 0.40 and 1.71 for predicting no change", "least_change_taken_as_resolved": "0.8 eV"}}, "failed": {"a barrier's change between two metals on one substrate": "an error of 0.44 eV, against a bar of 0.40 and 0.38 for predicting no change", "work of separation": "an error in a change of 1.04 J/m², against a bar of 0.45 and 0.54 for predicting no change"}}, "warnings": ["Under this face, InGaP₂'s ordered cell has planes with unlike shares of In and Ga, where a random alloy's are alike. So its bare levels and the values belong to this ordering and ending, and needn't be the alloy's.", "InGaP₂ is a small ordered cell, which stands for a crystal whose mixed atoms are usually disordered. Its gap and band edges may differ from a random one's by a few tenths of an eV.", "Nothing tests how far the two crystals would react in time, or whether this interface could be grown. Other faces, endings or oxygen contents can give very different values."], "caution": "Some of these results are doubtful; see the notes after them.", "substrate": {"formula": "InGaP2", "space_group": "P-4m2", "lattice_lengths_A": [3.985, 3.985, 5.709], "face": "(001)", "cells_in_the_ending": 2, "outer_planes_before_relaxing": "Ga, P₂ at 1.3 Å, In₂ at 2.9 Å", "on_the_relaxed_bare_face": "each element's outermost atom lies at a depth of 0.0 Å for Ga, 0.1 Å for P and 1.7 Å for In", "hse06_gap_eV": 1.78, "r2scan_rvv10_gap_without_spin_orbit_coupling_eV": 1.39, "spin_orbit_coupling_included": true, "bare_ionisation_energy_eV": 5.34, "bare_electron_affinity_eV": 3.56}, "film": {"formula": "LaTe", "space_group": "Fm-3m", "lattice_lengths_A": [6.466, 6.466, 6.466], "face": "(100)", "cells_in_the_ending": 1, "outer_planes_before_relaxing": "LaTe, LaTe at 3.2 Å", "on_the_relaxed_bare_face": "each element's outermost atom lies at a depth of 0.0 Å for Te and 0.6 Å for La", "note": "The lattice lengths are the unstrained crystal's, and the bare levels the strained film's.", "bare_work_function_eV": 3.01}, "fit": "8 cells of LaTe(100) on 10 of InGaP₂(001), with [010] along [1-30], in 158.8 Å² and 224 atoms; the film is strained by −2.6% and −2.6% in the plane and +0.8% along its normal", "values": {"electron_barrier_eV": 0.55, "hole_barrier_eV": 1.23, "work_of_separation_J_per_m2": 1.15, "shortest_distance_across_A": 2.89, "interface_dipole_eV": -1.1}, "standard_errors": {}, "definitions": {"electron_barrier_eV": "The substrate's conduction edge less the Fermi level.", "hole_barrier_eV": "The Fermi level less the substrate's valence edge.", "work_of_separation_J_per_m2": "The energy to part the interface into two relaxed slabs, with the film still strained.", "shortest_distance_across_A": "The shortest distance between an atom of the substrate and one of the film.", "interface_dipole_eV": "How far joining raises the film's levels against the substrate's, from where a common vacuum level puts them."}, "search": ["the learned potential PET-MAD, with D3's dispersion, relaxed 32 placings of 2 pairs of endings, and has a work of separation of 1.15 J/m² for this one", "InGaP₂(001) is made neutral by a partly filled outer plane, and ends, before relaxing and in 2 cells of its face, in Ga, P₂ at 1.3 Å, In₂ at 2.9 Å", "LaTe ends, before relaxing and in one cell of its face, in LaTe, LaTe at 3.2 Å", "InGaP₂'s indices are on its ordered cell's axes, and its (001) is the (100) face of its parent zincblende"], "other_endings": [], "bonding": "shortest distance across 2.89 Å (La–P, the film's atom first); contacts within 1.17 times their covalent radii and 0.7 Å of both atoms' shortest: La–P 10.1 per nm² at 2.89–3.58 Å, La–Ga 5.7 per nm² at 2.92–3.50 Å, Te–Ga 1.3 per nm² at 2.95–3.01 Å", "structure": {"cell_A": [[-3.985, 11.954, 0.0], [-11.954, -3.985, 0.0], [0.0, 0.0, 48.0]], "symbols": "Ga P P In In P P Ga Ga P P In In P P Ga Ga P P In In P P Ga Ga P P In In P P Ga Ga P P In In P P Ga Ga P P In In P P Ga Ga P P In In P P Ga Ga P P In In P P Ga Ga P P In In P P Ga Ga P P In In P P Ga Ga P P In In P P Ga Ga P P In In P P Ga Ga P P In In P P Ga Ga P P In In P P Ga Ga P P In In P P Ga Ga P P In In P P Ga Ga P P In In P P Ga Ga P P In In P P Ga Ga P P In In P P Ga Ga P P In In P P Ga La Te La Te La Te La Te La Te La Te La Te La Te La Te La Te La Te La Te La Te La Te La Te La Te La Te La Te La Te La Te La Te La Te La Te La Te La Te La Te La Te La Te La Te La Te La Te La Te", "substrate_atoms": 160, "positions_from_the_learned_potential_A": [[-9.96, 5.98, 7.06], [-5.98, 4.18, 7.14], [-9.96, 3.79, 7.14], [-7.97, -0.0, 8.78], [-7.97, 3.98, 8.78], [-7.97, 5.97, 10.34], [-7.97, 1.99, 10.34], [-9.96, 5.98, 11.64], [-9.96, 1.99, 11.64], [-5.98, 3.98, 12.94], [-9.96, 3.98, 12.94], [-7.97, 0.0, 14.49], [-7.97, 3.98, 14.49], [-7.97, 5.98, 16.04], [-7.97, 1.99, 16.04], [-9.96, 5.98, 17.35], [-9.96, 1.99, 17.35], [-5.98, 3.98, 18.65], [-9.96, 3.98, 18.65], [-7.97, 0.0, 20.2], [-7.97, 3.98, 20.2], [-7.97, 5.98, 21.75], [-7.97, 1.99, 21.75], [-9.96, 5.98, 23.06], [-9.96, 1.99, 23.06], [-5.91, 3.98, 24.36], [-9.92, 3.98, 24.36], [-7.9, -0.12, 25.9], [-7.9, 3.93, 25.89], [-8.17, 5.86, 27.52], [-7.71, 1.88, 27.49], [-9.9, 1.44, 28.3], [-9.96, -1.99, 7.06], [-9.96, 8.16, 7.14], [-13.94, 7.78, 7.14], [-11.95, 3.98, 8.78], [-11.95, 7.97, 8.78], [-7.97, -1.99, 10.34], [-11.96, 5.97, 10.34], [-9.96, -1.99, 11.64], [-13.95, 5.98, 11.64], [-9.96, 7.97, 12.94], [-13.95, 7.97, 12.94], [-11.95, 3.98, 14.49], [-11.95, 7.97, 14.49], [-7.97, -1.99, 16.04], [-11.95, 5.98, 16.04], [-9.96, -1.99, 17.35], [-13.95, 5.98, 17.35], [-9.96, 7.97, 18.65], [-13.95, 7.97, 18.65], [-11.95, 3.98, 20.2], [-11.95, 7.97, 20.2], [-7.97, -1.99, 21.75], [-11.95, 5.98, 21.75], [-9.96, -1.99, 23.06], [-13.95, 5.98, 23.06], [-10.02, 7.97, 24.35], [-14.0, 7.95, 24.29], [-11.89, 4.05, 25.91], [-12.05, 7.95, 25.84], [-8.08, -2.08, 27.57], [-11.92, 6.1, 27.57], [-13.79, 4.73, 28.11], [-13.95, 1.99, 7.06], [-9.96, 0.19, 7.14], [-1.99, 3.79, 7.14], [-3.99, 11.95, 8.78], [-11.95, -0.0, 8.78], [-11.95, 1.99, 10.34], [-11.96, -2.0, 10.34], [-1.99, 5.98, 11.64], [-1.99, 1.99, 11.64], [-9.96, 0.0, 12.94], [-1.99, 3.98, 12.94], [0.0, 0.0, 14.49], [-11.95, 0.0, 14.49], [-11.95, 1.99, 16.04], [-11.95, -1.99, 16.04], [-1.99, 5.98, 17.35], [-1.99, 1.99, 17.35], [-9.96, 0.0, 18.65], [-1.99, 3.98, 18.65], [0.0, 0.0, 20.2], [-11.95, 0.0, 20.2], [-11.95, 1.99, 21.75], [-11.95, -1.99, 21.75], [-1.99, 5.98, 23.06], [-1.99, 1.99, 23.06], [-9.91, 0.02, 24.36], [-1.99, 4.02, 24.38], [-4.05, 11.83, 25.82], [-11.91, 0.11, 25.87], [-12.02, 2.08, 27.55], [-11.58, -2.02, 27.18], [-1.58, 1.72, 28.32], [-5.98, 9.96, 7.06], [-13.95, 4.18, 7.14], [-5.98, 7.78, 7.14], [-3.99, 3.98, 8.78], [-3.99, 7.97, 8.78], [-3.98, 9.96, 10.34], [-3.99, 5.97, 10.34], [-5.98, 9.96, 11.64], [-5.98, 5.98, 11.64], [-13.95, 3.98, 12.94], [-5.98, 7.97, 12.94], [-3.98, 3.98, 14.49], [-3.98, 7.97, 14.49], [-3.98, 9.96, 16.04], [-3.98, 5.98, 16.04], [-5.98, 9.96, 17.35], [-5.98, 5.98, 17.35], [-13.95, 3.98, 18.65], [-5.98, 7.97, 18.65], [-3.98, 3.98, 20.2], [-3.98, 7.97, 20.2], [-3.98, 9.96, 21.75], [-3.98, 5.98, 21.75], [-5.98, 9.96, 23.06], [-5.98, 5.98, 23.06], [-13.95, 3.98, 24.4], [-6.01, 7.97, 24.36], [-3.94, 4.08, 25.98], [-4.04, 7.97, 25.94], [-3.93, 9.95, 27.62], [-4.39, 6.07, 27.68], [-6.46, 7.32, 28.32], [-5.98, 1.99, 7.06], [-1.99, 0.19, 7.14], [-5.98, -0.19, 7.14], [-7.97, 7.97, 8.78], [-3.99, -0.0, 8.78], [-3.98, 1.99, 10.34], [-7.97, 9.96, 10.34], [-5.98, 1.99, 11.64], [-5.98, -1.99, 11.64], [-1.99, 0.0, 12.94], [-5.98, 0.0, 12.94], [-7.97, 7.97, 14.49], [-3.98, 0.0, 14.49], [-3.98, 1.99, 16.04], [-7.97, 9.96, 16.04], [-5.98, 1.99, 17.35], [-5.98, -1.99, 17.35], [-1.99, 0.0, 18.65], [-5.98, 0.0, 18.65], [-7.97, 7.97, 20.2], [-3.98, 0.0, 20.2], [-3.98, 1.99, 21.75], [-7.97, 9.96, 21.75], [-5.98, 1.99, 23.06], [-5.98, -1.99, 23.06], [-2.09, -0.02, 24.38], [-5.94, -0.01, 24.36], [-8.03, 7.96, 25.88], [-4.05, 0.07, 26.05], [-3.84, 2.13, 27.62], [-8.01, 9.96, 27.55], [-10.04, 8.74, 28.23], [-5.01, 0.74, 40.47], [-8.0, -0.26, 40.94], [-8.0, -0.26, 37.58], [-5.01, 0.73, 37.37], [-5.05, 0.72, 34.2], [-8.02, -0.25, 34.18], [-8.06, -0.22, 29.97], [-5.17, 0.69, 30.94], [-7.0, 6.71, 40.47], [-9.99, 5.72, 40.94], [-9.99, 5.71, 37.58], [-7.0, 6.71, 37.37], [-6.99, 6.69, 34.22], [-9.99, 5.72, 34.22], [-10.04, 5.96, 29.8], [-6.98, 6.42, 31.11], [-5.01, 10.7, 40.47], [-8.0, 9.7, 40.94], [-8.0, 9.7, 37.58], [-5.01, 10.69, 37.37], [-4.99, 10.68, 34.23], [-7.99, 9.68, 34.11], [-7.83, 9.52, 30.4], [-4.91, 10.76, 31.05], [-10.99, -1.26, 40.47], [-2.02, 1.73, 40.94], [-2.02, 1.73, 37.58], [-10.98, -1.26, 37.37], [-10.99, -1.26, 34.21], [-2.03, 1.72, 34.34], [-2.23, 1.72, 31.14], [-11.0, -1.3, 31.03], [-3.02, 4.72, 40.47], [-6.0, 3.72, 40.94], [-6.01, 3.72, 37.58], [-3.01, 4.72, 37.37], [-3.03, 4.72, 34.23], [-6.01, 3.7, 34.26], [-5.98, 3.77, 29.09], [-3.12, 4.74, 30.98], [-12.98, 4.72, 40.47], [-4.01, 7.71, 40.94], [-4.01, 7.71, 37.58], [-12.98, 4.72, 37.37], [-12.98, 4.74, 34.2], [-4.0, 7.7, 34.18], [-3.97, 7.8, 30.07], [-12.93, 4.86, 31.04], [-10.99, 8.71, 40.47], [-13.97, 7.71, 40.94], [-13.97, 7.71, 37.58], [-10.98, 8.7, 37.37], [-10.99, 8.71, 34.2], [-13.97, 7.71, 34.26], [-14.21, 8.08, 28.97], [-11.16, 8.76, 31.05], [-8.99, 2.73, 40.47], [-11.98, 1.73, 40.94], [-11.98, 1.73, 37.58], [-8.99, 2.73, 37.37], [-9.0, 2.74, 34.15], [-11.98, 1.74, 34.1], [-12.01, 1.75, 30.51], [-8.95, 2.93, 30.88]], "relaxed_positions_A": [[-9.96, 5.98, 7.06], [-5.98, 4.18, 7.14], [-9.96, 3.79, 7.14], [-7.97, -0.0, 8.78], [-7.97, 3.98, 8.78], [-7.97, 5.97, 10.34], [-7.97, 1.99, 10.34], [-9.96, 5.98, 11.64], [-9.96, 1.99, 11.64], [-5.98, 3.98, 12.94], [-9.96, 3.98, 12.94], [-7.97, 0.0, 14.49], [-7.97, 3.98, 14.49], [-7.97, 5.98, 16.04], [-7.97, 1.99, 16.04], [-9.96, 5.98, 17.35], [-9.96, 1.99, 17.35], [-5.98, 3.98, 18.65], [-9.96, 3.98, 18.65], [-7.97, 0.0, 20.2], [-7.97, 3.98, 20.2], [-7.97, 5.98, 21.75], [-7.97, 1.99, 21.75], [-9.96, 5.98, 23.06], [-9.96, 1.99, 23.06], [-5.93, 3.99, 24.35], [-9.91, 3.98, 24.36], [-7.9, -0.13, 25.91], [-7.91, 3.94, 25.91], [-8.22, 5.92, 27.48], [-7.68, 1.88, 27.47], [-9.85, 1.47, 28.27], [-9.96, -1.99, 7.06], [-9.96, 8.16, 7.14], [-13.94, 7.78, 7.14], [-11.95, 3.98, 8.78], [-11.95, 7.97, 8.78], [-7.97, -1.99, 10.34], [-11.96, 5.97, 10.34], [-9.96, -1.99, 11.64], [-13.95, 5.98, 11.64], [-9.96, 7.97, 12.94], [-13.95, 7.97, 12.94], [-11.95, 3.98, 14.49], [-11.95, 7.97, 14.49], [-7.97, -1.99, 16.04], [-11.95, 5.98, 16.04], [-9.96, -1.99, 17.35], [-13.95, 5.98, 17.35], [-9.96, 7.97, 18.65], [-13.95, 7.97, 18.65], [-11.95, 3.98, 20.2], [-11.95, 7.97, 20.2], [-7.97, -1.99, 21.75], [-11.95, 5.98, 21.75], [-9.96, -1.99, 23.06], [-13.95, 5.98, 23.06], [-10.03, 7.97, 24.35], [-14.02, 7.95, 24.3], [-11.89, 4.03, 25.9], [-12.07, 7.94, 25.84], [-8.1, -2.1, 27.58], [-11.96, 6.07, 27.56], [-13.8, 4.67, 28.12], [-13.95, 1.99, 7.06], [-9.96, 0.19, 7.14], [-1.99, 3.79, 7.14], [-3.99, 11.95, 8.78], [-11.95, -0.0, 8.78], [-11.95, 1.99, 10.34], [-11.96, -2.0, 10.34], [-1.99, 5.98, 11.64], [-1.99, 1.99, 11.64], [-9.96, 0.0, 12.94], [-1.99, 3.98, 12.94], [0.0, 0.0, 14.49], [-11.95, 0.0, 14.49], [-11.95, 1.99, 16.04], [-11.95, -1.99, 16.04], [-1.99, 5.98, 17.35], [-1.99, 1.99, 17.35], [-9.96, 0.0, 18.65], [-1.99, 3.98, 18.65], [0.0, 0.0, 20.2], [-11.95, 0.0, 20.2], [-11.95, 1.99, 21.75], [-11.95, -1.99, 21.75], [-1.99, 5.98, 23.06], [-1.99, 1.99, 23.06], [-9.91, 0.01, 24.35], [-1.98, 4.02, 24.39], [-4.06, 11.85, 25.84], [-11.9, 0.07, 25.89], [-11.97, 2.07, 27.53], [-11.58, -2.02, 27.23], [-1.6, 1.63, 28.37], [-5.98, 9.96, 7.06], [-13.95, 4.18, 7.14], [-5.98, 7.78, 7.14], [-3.99, 3.98, 8.78], [-3.99, 7.97, 8.78], [-3.98, 9.96, 10.34], [-3.99, 5.97, 10.34], [-5.98, 9.96, 11.64], [-5.98, 5.98, 11.64], [-13.95, 3.98, 12.94], [-5.98, 7.97, 12.94], [-3.98, 3.98, 14.49], [-3.98, 7.97, 14.49], [-3.98, 9.96, 16.04], [-3.98, 5.98, 16.04], [-5.98, 9.96, 17.35], [-5.98, 5.98, 17.35], [-13.95, 3.98, 18.65], [-5.98, 7.97, 18.65], [-3.98, 3.98, 20.2], [-3.98, 7.97, 20.2], [-3.98, 9.96, 21.75], [-3.98, 5.98, 21.75], [-5.98, 9.96, 23.06], [-5.98, 5.98, 23.06], [-13.96, 3.98, 24.4], [-6.0, 7.98, 24.36], [-3.96, 4.06, 25.98], [-4.05, 7.97, 25.98], [-3.96, 9.96, 27.61], [-4.41, 6.03, 27.67], [-6.48, 7.26, 28.36], [-5.98, 1.99, 7.06], [-1.99, 0.19, 7.14], [-5.98, -0.19, 7.14], [-7.97, 7.97, 8.78], [-3.99, -0.0, 8.78], [-3.98, 1.99, 10.34], [-7.97, 9.96, 10.34], [-5.98, 1.99, 11.64], [-5.98, -1.99, 11.64], [-1.99, 0.0, 12.94], [-5.98, 0.0, 12.94], [-7.97, 7.97, 14.49], [-3.98, 0.0, 14.49], [-3.98, 1.99, 16.04], [-7.97, 9.96, 16.04], [-5.98, 1.99, 17.35], [-5.98, -1.99, 17.35], [-1.99, 0.0, 18.65], [-5.98, 0.0, 18.65], [-7.97, 7.97, 20.2], [-3.98, 0.0, 20.2], [-3.98, 1.99, 21.75], [-7.97, 9.96, 21.75], [-5.98, 1.99, 23.06], [-5.98, -1.99, 23.06], [-2.1, -0.01, 24.38], [-5.93, -0.01, 24.36], [-8.04, 7.99, 25.87], [-4.05, 0.08, 26.08], [-3.84, 2.13, 27.6], [-8.05, 9.96, 27.55], [-10.04, 8.76, 28.24], [-4.99, 0.74, 40.52], [-7.98, -0.26, 40.99], [-7.98, -0.26, 37.62], [-4.99, 0.73, 37.42], [-5.01, 0.71, 34.22], [-8.0, -0.25, 34.17], [-8.06, -0.22, 29.97], [-5.15, 0.69, 30.94], [-6.98, 6.71, 40.52], [-9.97, 5.72, 40.99], [-9.97, 5.71, 37.62], [-6.98, 6.71, 37.42], [-6.97, 6.69, 34.28], [-9.98, 5.73, 34.22], [-10.04, 5.96, 29.78], [-6.93, 6.39, 31.15], [-4.99, 10.7, 40.52], [-7.98, 9.7, 40.99], [-7.98, 9.7, 37.62], [-4.99, 10.7, 37.42], [-5.0, 10.69, 34.26], [-7.99, 9.67, 34.07], [-7.77, 9.51, 30.39], [-4.84, 10.72, 31.09], [-10.97, -1.26, 40.52], [-2.0, 1.73, 40.99], [-2.0, 1.73, 37.62], [-10.97, -1.26, 37.42], [-10.99, -1.25, 34.24], [-2.01, 1.72, 34.4], [-2.18, 1.68, 31.24], [-10.97, -1.33, 31.03], [-3.0, 4.72, 40.52], [-5.99, 3.72, 40.99], [-5.99, 3.72, 37.62], [-3.0, 4.72, 37.42], [-3.0, 4.71, 34.24], [-5.99, 3.7, 34.27], [-5.91, 3.68, 29.07], [-3.11, 4.72, 30.99], [-12.96, 4.72, 40.52], [-4.0, 7.71, 40.99], [-4.0, 7.71, 37.62], [-12.96, 4.72, 37.42], [-12.97, 4.74, 34.24], [-3.99, 7.7, 34.18], [-3.94, 7.75, 30.03], [-12.94, 4.87, 31.05], [-10.97, 8.71, 40.52], [-13.96, 7.71, 40.99], [-13.96, 7.71, 37.62], [-10.97, 8.7, 37.42], [-10.99, 8.71, 34.25], [-13.97, 7.72, 34.27], [-14.24, 8.04, 28.96], [-11.1, 8.78, 31.05], [-8.98, 2.73, 40.52], [-11.96, 1.73, 40.99], [-11.97, 1.73, 37.62], [-8.98, 2.73, 37.42], [-8.97, 2.75, 34.18], [-11.97, 1.75, 34.05], [-11.98, 1.71, 30.48], [-8.94, 2.93, 30.88]], "largest_force_eV_per_A": 0.026}, "notes_on_the_results": {"known_limit": "Against measurements of liquid metals on crystals with a gap, this method's works of separation did worse than predicting no change. They are those of ideal, clean faces, and can be many times the measured ones, above all on diamond, SiC and nitrides. ", "warnings": ["InGaP₂'s bare levels, and so the dipole, are those of its partly filled plane, and may be far from a real surface's. So may the line-up, where the crystals hardly bond.", "The joined cell has rearranged, moving an atom of Ga in InGaP₂ by 1.5 Å and an atom of La in LaTe by 2.1 Å, and another search could end elsewhere."]}, "run_times": ["structure search with the learned potential PET-MAD and D3 (224 atoms): 554 s on 16 vCPUs (AMD EPYC).", "r²SCAN+rVV10 potentials and edges of a bulk crystal in our DFT code (4 atoms): 5 s on 16 vCPUs (AMD EPYC).", "HSE06 band edges of a bulk crystal in our DFT code (4 atoms): 8 s on 16 vCPUs (AMD EPYC).", "r²SCAN+rVV10 relaxation of a slab in our DFT code, 3 runs (64 to 224 atoms): 106 to 628 s each on 16 vCPUs (AMD EPYC, Intel Xeon).", "r²SCAN+rVV10 single point of a slab in our DFT code, 3 runs (64 to 224 atoms): 109 to 333 s each on 16 vCPUs (Intel Xeon)."]}